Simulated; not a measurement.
{"property": "wetting of a surface by a metal: the energies of its first pseudomorphic layers", "metal": "Re", "substrate": "Rh(111)", "series": ["Whole layers on Rh(111), by the metal", "Whole layers of Re, by the substrate"], "slab": "The slab was cut from the bulk crystal, and its lowest 2 atoms are held. Its cell has 8 atoms.", "method": "Plane-wave PAW DFT, with a dipole correction, a 18×18 k-mesh and 0.15 eV of Gaussian smearing, from which the energies are extrapolated to none. r²SCAN+rVV10 (cutoff 450 eV) chose the structures. PBEsol (420 eV), rev-vdW-DF2 (420 eV) and RPBE (420 eV) relaxed those again wherever they give a value, with no wider search. Each of these has its own lattice constant. In the DFT code each final energy had a search for lower electronic states with collinear spins, which doesn't try every magnetic order. There is no spin–orbit, zero-point or thermal term, and no vibrations were calculated. The free atom is in each method's lowest state, which needn't be the real atom's.", "search": "Each layer has one atom in the face's smallest cell. It was relaxed from each deep hollow of the best stack so far. Each method then relaxed the best again from a shifted start with no symmetry, while the other places may be saddles. The buried layer began as the first, with its atom and the substrate's top one swapped. The face's smallest cell allows nothing with a longer period, such as a slightly denser or looser layer, a dislocation, a ripple, or an alloy or antiferromagnetic order within a layer, any of which could lie lower. The clean face is unreconstructed too, which favours wetting where the real one reconstructs.", "definitions": "A layer's energy is the best stack's with it less the best without it, for each atom, over the unstrained bulk metal. If the first is negative, a whole layer is lower than large islands on this bare surface, so the metal wets it in equilibrium. If it's positive, this pseudomorphic layer alone doesn't wet.", "known_errors": "This method missed our own mark against measurements. In r²SCAN+rVV10 the first layer's sign gave the observed growth in 29 of 35 pairs, and wrongly said 'wets' in 1 and 'does not wet' in 5, while guessing that metals alone are wetted gets 29. Most of the latter misses are cobalt's. Real growth needn't be in equilibrium, and no nitride or carbide was among those pairs. On twelve of their own faces, metals' layers, which should be zero, were within 0.04 eV of it (about 1% of their cohesive energies). The smallest cell can hold a layer that isn't stable. Growing a stack layer by layer can miss a lower one. ", "doubts": ["Some of these results are doubtful; see the notes after them."], "layers'_energies_over_the_bulk_metal_eV": {"layer 1": {"r²SCAN+rVV10": 0.22, "PBEsol": 0.2, "rev-vdW-DF2": 0.22, "RPBE": 0.26}, "layer 2": {"r²SCAN+rVV10": -0.08, "PBEsol": -0.06, "rev-vdW-DF2": -0.09, "RPBE": -0.11}, "layer 3": {"r²SCAN+rVV10": -0.02, "PBEsol": -0.01, "rev-vdW-DF2": -0.01, "RPBE": -0.03}}, "agreement_on_the_sign": {"layer 1": "all 4 methods agree", "layer 2": "all 4 methods agree", "layer 3": "too close to tell, as a value is within 0.04 eV of zero"}, "first_layer's_change_of_the_surface_energy_J_per_m2": {"r²SCAN+rVV10": 0.56, "PBEsol": 0.53, "rev-vdW-DF2": 0.55, "RPBE": 0.64}, "first_layer's_binding_against_free_atoms_eV": {"r²SCAN+rVV10": 7.74, "PBEsol": 8.58, "rev-vdW-DF2": 7.87, "RPBE": 6.79}, "first_layer_buried_under_the_substrate's_top_layer_over_lying_on_it_eV": {"r²SCAN+rVV10": -0.72, "PBEsol": -0.7, "rev-vdW-DF2": -0.7, "RPBE": -0.74}, "free_atom's_unpaired_electrons": {"r²SCAN+rVV10": 5.0, "PBEsol": 5.0, "rev-vdW-DF2": 5.0, "RPBE": 5.0}, "bulk_metal_cohesive_energy_eV": {"r²SCAN+rVV10": 7.96, "PBEsol": 8.79, "rev-vdW-DF2": 8.08, "RPBE": 7.04}, "in_r²SCAN+rVV10": {"surface_cell_ang": [[2.679, 0.0], [1.339, 2.32]], "bulk_metal": "hcp, with a = 2.752 Å and c = 4.453 Å", "principal_strains_of_the_layers_percent": {"against its own hcp (0001)": [-2.6, -2.6]}, "clean_slab": {"work_function_eV": 5.24}, "with 1 layer": {"neighbours_beneath_from_the_first_layer_up": ["3 Rh at 2.60 Å, and straight above Rh at a depth of 4.34 Å"], "top_layer's_other_places_over_this_one_eV": {"1 Rh at 2.61 Å and 2 Rh at 2.62 Å, and straight above Rh at a depth of 6.57 Å": 0.03}, "bader_charges_from_the_first_layer_up_e": [0.15], "Hirshfeld_moments_from_the_first_layer_up_muB": [0.0], "top_layer's_d_band_centre_within_-10_to_8_eV_of_the_Fermi_level_eV": -1.04, "work_function_eV": 5.66, "atoms_ang": ["Rh 1.339 0.773 2.000", "Rh 2.679 1.547 4.187", "Rh 0.000 0.000 6.352", "Rh 1.339 0.773 8.550", "Rh 2.679 1.546 10.738", "Rh 0.000 0.000 12.917", "Rh 1.340 0.773 15.106", "Rh 2.679 1.546 17.348", "Re 5.358 3.093 19.444"]}, "with 2 layers": {"neighbours_beneath_from_the_first_layer_up": ["3 Rh at 2.69 Å, and straight above Rh at a depth of 4.44 Å", "3 Re at 2.63 Å, and straight above Rh at a depth of 4.33 Å"], "top_layer's_other_places_over_this_one_eV": {"3 Re at 2.67 Å, and straight above Rh at a depth of 8.80 Å": 0.11}, "bader_charges_from_the_first_layer_up_e": [0.24, -0.06], "Hirshfeld_moments_from_the_first_layer_up_muB": [0.0, 0.0], "top_layer's_d_band_centre_within_-10_to_8_eV_of_the_Fermi_level_eV": -0.61, "work_function_eV": 5.26, "atoms_ang": ["Rh 1.339 0.773 2.000", "Rh 2.679 1.547 4.187", "Rh 0.000 0.000 6.353", "Rh 1.339 0.773 8.551", "Rh 2.679 1.547 10.740", "Rh 0.000 0.000 12.925", "Rh 1.339 0.773 15.100", "Rh 2.679 1.547 17.338", "Re 5.357 3.093 19.538", "Re 6.697 3.866 21.667"]}, "with 3 layers": {"neighbours_beneath_from_the_first_layer_up": ["3 Rh at 2.63 Å, and straight above Rh at a depth of 4.38 Å", "3 Re at 2.77 Å, and straight above Rh at a depth of 4.43 Å", "3 Re at 2.65 Å, and straight above Rh at a depth of 11.01 Å"], "top_layer's_other_places_over_this_one_eV": {"3 Re at 2.65 Å, and straight above Re at a depth of 4.46 Å": 0.02}, "bader_charges_from_the_first_layer_up_e": [0.2, 0.05, -0.05], "Hirshfeld_moments_from_the_first_layer_up_muB": [0.0, 0.0, 0.0], "top_layer's_d_band_centre_within_-10_to_8_eV_of_the_Fermi_level_eV": -0.73, "work_function_eV": 5.39, "atoms_ang": ["Rh 1.339 0.773 2.000", "Rh 2.679 1.547 4.187", "Rh 0.000 0.000 6.355", "Rh 1.338 0.774 8.553", "Rh 2.677 1.548 10.742", "Rh -0.003 0.002 12.927", "Rh 1.336 0.776 15.112", "Rh 2.674 1.550 17.357", "Re 5.353 3.096 19.488", "Re 6.692 3.869 21.783", "Re 8.031 4.642 23.940"]}, "with the buried layer": {"top_atoms_ang": ["Rh 0.001 0.000 12.914", "Rh 1.340 0.773 15.182", "Re 2.679 1.546 17.330", "Rh 5.358 3.093 19.434"]}}, "notes_on_the_results": {"doubts": ["The clean slab is magnetic in r²SCAN+rVV10, which may be an artefact, and the energies there include whatever of that magnetism the metal quenches."]}, "run_times": ["r²SCAN+rVV10 relaxation of a bulk metal in the DFT code, 2 runs (1 to 2 atoms): 9 to 15 s each on 8 vCPUs (AMD EPYC).", "r²SCAN+rVV10 relaxation of a clean slab (8 atoms): 145 s on 16 vCPUs (AMD EPYC).", "r²SCAN+rVV10 relaxation of whole layers, with the search for lower states, in the DFT code, 8 runs (9 to 11 atoms): 331 to 616 s each on 8 vCPUs (AMD EPYC).", "r²SCAN+rVV10 relaxation of whole layers from a shifted start, with no symmetry, in the DFT code, 4 runs (9 to 11 atoms): 132 to 291 s each on 8 vCPUs (AMD EPYC).", "PBEsol relaxation of a bulk metal in the DFT code, 2 runs (1 to 2 atoms): 8 to 9 s each on 8 vCPUs (AMD EPYC).", "PBEsol relaxation of a clean slab (8 atoms): 5 s on 16 vCPUs (AMD EPYC).", "PBEsol relaxation of whole layers, with the search for lower states, in the DFT code, 4 runs (9 to 11 atoms): 105 to 279 s each on 8 vCPUs (AMD EPYC).", "PBEsol relaxation of whole layers from a shifted start, with no symmetry, in the DFT code, 4 runs (9 to 11 atoms): 46 to 94 s each on 8 vCPUs (AMD EPYC).", "rev-vdW-DF2 relaxation of a bulk metal in the DFT code, 2 runs (1 to 2 atoms): 8 to 11 s each on 8 vCPUs (AMD EPYC).", "rev-vdW-DF2 relaxation of a clean slab (8 atoms): 6 s on 16 vCPUs (AMD EPYC).", "rev-vdW-DF2 relaxation of whole layers, with the search for lower states, in the DFT code, 4 runs (9 to 11 atoms): 128 to 178 s each on 8 vCPUs (AMD EPYC).", "rev-vdW-DF2 relaxation of whole layers from a shifted start, with no symmetry, in the DFT code, 4 runs (9 to 11 atoms): 57 to 88 s each on 8 vCPUs (AMD EPYC).", "RPBE relaxation of a bulk metal in the DFT code, 2 runs (1 to 2 atoms): 8 s each on 8 vCPUs (AMD EPYC).", "RPBE relaxation of a clean slab (8 atoms): 5 s on 16 vCPUs (AMD EPYC).", "RPBE relaxation of whole layers, with the search for lower states, in the DFT code, 4 runs (9 to 11 atoms): 119 to 303 s each on 8 vCPUs (AMD EPYC).", "RPBE relaxation of whole layers from a shifted start, with no symmetry, in the DFT code, 4 runs (9 to 11 atoms): 49 to 87 s each on 8 vCPUs (AMD EPYC).", "r²SCAN+rVV10 single point of a clean slab, with the search for lower states, in the DFT code (8 atoms): 157 s on 16 vCPUs (AMD EPYC).", "r²SCAN+rVV10 states of a free atom in the DFT code (1 atoms): 34 s on 8 vCPUs (AMD EPYC).", "PBEsol single point of a clean slab, with the search for lower states, in the DFT code (8 atoms): 37 s on 16 vCPUs (AMD EPYC).", "PBEsol states of a free atom in the DFT code (1 atoms): 11 s on 8 vCPUs (AMD EPYC).", "rev-vdW-DF2 single point of a clean slab, with the search for lower states, in the DFT code (8 atoms): 48 s on 16 vCPUs (AMD EPYC).", "rev-vdW-DF2 states of a free atom in the DFT code (1 atoms): 17 s on 8 vCPUs (AMD EPYC).", "RPBE single point of a clean slab, with the search for lower states, in the DFT code (8 atoms): 50 s on 16 vCPUs (AMD EPYC).", "RPBE states of a free atom in the DFT code (1 atoms): 10 s on 8 vCPUs (AMD EPYC)."]}